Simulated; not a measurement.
{"film": "amorphous In–Ga–Zn oxide (In:Ga:Zn = 1:4:1)", "defect": "one added F", "series": "Added F atoms in amorphous In–Ga–Zn oxide (In:Ga:Zn = 1:4:1), from site to site", "method": "Plane-wave PAW DFT in our DFT code, at the one k-point (¼, ¼, ¼) and at the film's own fixed lattice. r²SCAN found the structures, with the middle of a smooth cutoff at 330 eV in the searches and then at 540 eV. HSE06, DD-PBE0 and HISS are single points at those structures, at 510 eV. DD-PBE0 has 1/ε∞ = 0.294 of exact exchange, by the film's calculated ε∞, and HISS is a double range-separated hybrid. An even number of electrons was relaxed without spin, and then tested for a lower magnetic state in r²SCAN, but not in the hybrids. \"HSE06, relaxed\" is no single point, but has each structure converged again in HSE06. At each charge DFT relaxed starting structures about the site. Where a first round of those gave a form of the wanted sort, with an even number of electrons, a learned potential proposed more. The lowest form of that sort was taken, which needn't be the lowest in the cell. Where hops were searched, it then settled, step by step, into any lower minimum that it reaches with its charge kept, either over less than 0.2 eV or, if that minimum is no hop away, by a way no higher than its lowest hop. The film wasn't annealed about it. Only the ion F⁻ was searched, between the film's atoms or in the place of an O that it pushes out. The first starts lay within about 3.5 Å of the chosen O, and were followed wherever they relaxed to. A hop moves the defect by over 1.5 Å, or changes which anions are bonded to each other. It keeps its charge all the way, and in r²SCAN has a barrier back of at least 0.15 eV. Ways on which the charge leaves for a band weren't aimed at, and don't count. A move of under 2.5 Å counts only if the ion both loses a metal and gains one. Changing places with an O was hardly searched. A hop may only cross the void that it's in, and leaving that can take several times as much, so the lowest doesn't show how mobile it is. A hop's barrier is r²SCAN's highest saddle over the start, with no zero-point energy or correction for images. Where it has several, those within 0.1 eV of that one were tested too, and some lower ones, as where its prefactor is large. Its rate adds the waiting time over any of them that lengthens the wait by a quarter or more in some method. An untested one may still be the slowest. A rate is along that one way, and counts no time in any minimum but the start. A hop's end may fall further. A single hop may be undone, so these aren't the activation energies of diffusion. Climbing-image nudged elastic bands (NEBs) ran towards the likeliest neighbouring minima. A saddle was sought at each hump, and any that converged was relaxed down both sides, until saddles, or NEBs with no hump, joined the two ends, or a few rounds had run. The lowest hops found are given, with each sort of end in turn. Rates are from harmonic transition-state theory with quantum modes and no thermal expansion, times Skodje and Truhlar's tunnelling factor for a parabolic barrier. A prefactor is one saddle's rate divided by exp(−barrier/kT), so it includes the zero-point energy, which the barrier leaves out. Every method's rate has r²SCAN's prefactor, in which any other mode within 15 cm⁻¹ of zero counts as 15. The modes are the whole cell's, at the lower cutoff. Structures and charges are r²SCAN's. A way that was still unjoined after a few rounds of NEBs was dropped, unless those put it under every joined hop, in which case more were run. In, Ga and Zn count as bonded to O, F or N within 2.65, 2.35 and 2.5 Å, and to Cl within 0.35 more. Two anions are bonded within 2.1 Å, or 2.3 with Cl. A metal's count of O leaves out an added O₂. Its bond to O is broken or made if it passes that length by 0.15 Å on both sides.", "film's_making": "The film is modelled by 8 cubic, periodic and stoichiometric cells of 174 atoms, with no surface and no hydrogen of their own. A learned potential cooled each from a melt, at 10 K/ps from 1,900 to 700 K, at no pressure. r²SCAN relaxed the cells to zero pressure, though a cube keeps a shear stress of about 1 GPa, and aged them: it put a vacancy (neutral, and +2) or a proton at each O, or a hydride beside each metal atom, relaxed, undid that and relaxed again, and kept any form that was over 0.04 eV lower with no O–O or metal–metal bond. A wider search can still find lower ones. A sputtered or ALD film isn't made so, and its structure may differ.", "known_errors": "At 14 sites of seven such defects in two compositions, r²SCAN's search was repeated with about twice the starts and paths. Two, of F and Cl in an O's place, found lower starts and hadn't ended. Of the others' 14 lowest barriers, eight stayed within 0.05 eV, and six fell, by 3 to 23%, so a lower hop is often missed. Converged again in cells four times as large, in r²SCAN at the lower cutoff, 13 barriers moved by 0.06 eV (root mean square; 4% of their mean), and one of them by about 20%. Another, which moves 26 atoms, didn't converge there. At the same structures, 94 r²SCAN barriers, none of them O₂'s, differed in VASP by 0.05 eV (root mean square; 4% of their mean), and the oxide ion's by 9%. Against the RPA at the same structures, 131 barriers of F, Cl, N₂ and the oxide ion differed by 8% in r²SCAN, 4% in HSE06, 5% in DD-PBE0 and 14% in HISS (root mean squares, over their mean of 1.3 eV). These defects' prefactors weren't tested, and nor was the harmonic approximation.", "lab_check": "We know of no measured barrier or rate that is surely this defect's, so these values are unchecked.", "cell": {"atoms": "In12 Ga48 Zn12 O102", "side_Å": 13.08, "film's_density_g/cm³": 5.53}, "site": "cell 6, site 131, an O that was chosen at random, apart from its cell's others", "charges": [{"charge": "−1", "start": {"it_is": "a fluoride ion", "its_anions": [{"atom": "F", "its_metals_(and_how_many_O_each_has)": "Ga at 1.90 Å (4 O), In at 2.19 Å (5 O)", "Bader_charge_e": -0.78}]}, "search": "42 relaxations at neighbouring places, 39 NEBs and 42 saddles, some of which may be the same", "hops": [{"hop": "F moves to another place", "its_move_Å": 3.96, "its_metals": {"kept": "none", "lost": "InGa", "gained": "Ga2"}, "saddles_on_the_way": 2, "film's_change": {"furthest_move": "F by 3.96 Å", "move_over_0.5_Å": "1 F, 9 O, 2 Zn, 3 Ga and 1 In", "bonds_broken": "1 In–O, 2 Ga–O and 2 Zn–O", "bonds_made": "1 In–O, 2 Ga–O and 2 Zn–O"}, "saddle": {"its_unstable_mode_moves_most": "F", "its_anions": [{"atom": "F", "its_metals_(and_how_many_O_each_has)": "Ga at 1.94 Å (4 O)", "Bader_charge_e": -0.82}], "atoms_within_3.5_Å_of_the_moving_F_xyz": "F 0.00 0.00 0.00; Ga 1.34 1.38 -0.25; Ga -1.63 1.72 -0.65; O -2.51 0.41 0.33; O 1.68 0.41 -1.91; O -0.19 2.61 0.05; O -1.24 -2.41 -0.15; O 2.18 0.91 1.36; Ga -0.34 -2.29 1.51; Ga -1.77 0.57 2.12; O -1.20 -1.06 2.56; O -0.46 1.78 2.56; Ga -2.81 -1.42 -0.12; O -1.05 1.76 -2.41; In 0.07 0.23 -3.21; O 1.44 -2.55 1.63; Ga 2.72 -0.87 1.83; Ga -0.25 -3.06 -1.62", "imaginary_wavenumber_cm⁻¹": 77}, "end": {"it_is": "a fluoride ion", "its_anions": [{"atom": "F", "its_metals_(and_how_many_O_each_has)": "Ga at 2.05 Å (4 O), Ga at 2.09 Å (5 O)", "Bader_charge_e": -0.82}]}, "end_over_the_start_eV": {"r²SCAN": 0.74, "HSE06": 0.89, "DD-PBE0": 0.96, "HISS": 1.09, "HSE06, relaxed": 0.89}, "barrier_eV": {"r²SCAN": 0.99, "HSE06": 1.13, "DD-PBE0": 1.2, "HISS": 1.38, "HSE06, relaxed": 1.13}, "barrier's_range_across_methods": {"eV": 0.38, "percent_of_their_mean": 33}, "zero-point_change_eV": -0.08, "rates": {"100 °C": {"prefactor_THz": 100.0, "log10_of_the_rate_per_second": {"r²SCAN": 0.6, "HSE06": -1.2, "DD-PBE0": -2.2, "HISS": -4.6, "HSE06, relaxed": -1.3}, "range_in_decades": 5.2}, "250 °C": {"prefactor_THz": 71.0, "log10_of_the_rate_per_second": {"r²SCAN": 4.3, "HSE06": 3.0, "DD-PBE0": 2.3, "HISS": 0.6, "HSE06, relaxed": 3.0}, "range_in_decades": 3.7}, "400 °C": {"prefactor_THz": 61.0, "log10_of_the_rate_per_second": {"r²SCAN": 6.4, "HSE06": 5.3, "DD-PBE0": 4.8, "HISS": 3.5, "HSE06, relaxed": 5.3}, "range_in_decades": 2.9}}, "notes": ["Much of the cell rearranges on the way, so its barrier and prefactor may depend strongly on the cell's size."]}, {"hop": "F moves to another place", "its_move_Å": 4.04, "its_metals": {"kept": "none", "lost": "InGa", "gained": "InGa"}, "saddles_on_the_way": 2, "at_the_highest": "a rearrangement on the way", "film's_change": {"furthest_move": "F by 4.04 Å", "move_over_0.5_Å": "1 F and 5 O", "bonds_broken": "1 In–O and 2 Ga–O", "bonds_made": "1 In–O and 2 Ga–O"}, "saddle": {"its_unstable_mode_moves_most": "O", "its_anions": [{"atom": "F", "its_metals_(and_how_many_O_each_has)": "Ga at 2.02 Å (4 O), Ga at 2.12 Å (4 O)", "Bader_charge_e": -0.81}], "moving_O's_metals": "Ga at 1.92 Å (4 O), Ga at 1.93 Å (5 O), Ga at 2.18 Å (5 O)", "atoms_within_3.5_Å_of_the_moving_O_xyz": "O 0.00 0.00 0.00; Ga 1.61 -0.41 0.96; Ga -0.22 -1.76 -0.77; Ga -0.43 0.96 -1.91; O -1.15 -0.71 -2.18; O 1.53 -2.11 0.07; In -2.26 1.19 0.79; O -1.36 2.18 -0.82; O -1.46 -2.55 0.33; O 1.34 1.18 -2.36; O 1.17 -0.15 2.77; O 2.69 1.15 0.99; O -3.03 -0.55 1.47", "imaginary_wavenumber_cm⁻¹": 50}, "end": {"it_is": "a fluoride ion", "its_anions": [{"atom": "F", "its_metals_(and_how_many_O_each_has)": "Ga at 1.90 Å (4 O), In at 2.19 Å (5 O)", "Bader_charge_e": -0.78}]}, "end_over_the_start_eV": {"r²SCAN": 0.87, "HSE06": 0.98, "DD-PBE0": 1.03, "HISS": 1.16, "HSE06, relaxed": 0.99}, "barrier_eV": {"r²SCAN": 1.28, "HSE06": 1.38, "DD-PBE0": 1.44, "HISS": 1.6, "HSE06, relaxed": 1.37}, "barrier's_range_across_methods": {"eV": 0.32, "percent_of_their_mean": 23}, "zero-point_change_eV": -0.06, "other_saddles_that_slow_it": [{"over_r²SCAN's_highest_eV": {"r²SCAN": -0.03, "HSE06": 0.01, "DD-PBE0": 0.01, "HISS": 0.02}, "imaginary_wavenumber_cm⁻¹": 53, "zero-point_change_eV": -0.06, "prefactor_THz": {"100 °C": 5.9, "250 °C": 4.3, "400 °C": 3.7}}], "rates": {"100 °C": {"prefactor_THz": 15.0, "log10_of_the_rate_per_second": {"r²SCAN": -4.4, "HSE06": -6.1, "DD-PBE0": -7.0, "HISS": -9.2, "HSE06, relaxed": -6.0}, "range_in_decades": 4.9}, "250 °C": {"prefactor_THz": 12.0, "log10_of_the_rate_per_second": {"r²SCAN": 0.4, "HSE06": -0.8, "DD-PBE0": -1.5, "HISS": -3.1, "HSE06, relaxed": -0.8}, "range_in_decades": 3.5}, "400 °C": {"prefactor_THz": 10.0, "log10_of_the_rate_per_second": {"r²SCAN": 3.0, "HSE06": 2.1, "DD-PBE0": 1.6, "HISS": 0.3, "HSE06, relaxed": 2.1}, "range_in_decades": 2.7}}, "notes": ["Its rates count the other saddle given too, while the barrier and the prefactor beside them are those of r²SCAN's highest alone. A height over it is from single points at both saddles, as the search left them, with spin tested only at a narrow gap. Relaxed HSE06 takes HSE06's."]}], "barriers_of_the_other_hops_that_were_found,_in_r²SCAN_at_the_lower_cutoff_eV": [1.37, 1.41, 1.46, 2.15, 2.18], "notes": ["While its hops were searched, it settled 0.17 eV under the first search's lowest form, in r²SCAN, and they start from there."]}], "note_on_the_runs": "A run of rough relaxations has up to four, with the time of all and the steps of the longest.", "run_times": ["rough r²SCAN relaxations of a search, in our DFT code, 12 runs (175 atoms): 248 to 1,101 s each on 4 vCPUs (AMD EPYC, AMD EPYC 9755, Intel Xeon).", "rough r²SCAN bands, with their saddles and descents, in our DFT code, 39 runs (175 atoms): 284 to 7,092 s each on 4 vCPUs (AMD EPYC, AMD EPYC 9755, Intel Xeon).", "r²SCAN saddle search and single point, in our DFT code, 2 runs (175 atoms): 164 to 486 s each on 8 vCPUs (AMD EPYC, Intel Xeon).", "single points in HSE06, DD-PBE0, HISS, with the search for lower states, in our DFT code, 4 runs (175 atoms): 40 to 57 s each on one H100.", "HSE06 saddle search and single point, in our DFT code, 2 runs (175 atoms): 40 to 44 s each on one H100.", "r²SCAN relaxation and single point, in our DFT code, 2 runs (175 atoms): 138 to 140 s each on 8 vCPUs (AMD EPYC).", "HSE06 relaxation and single point, in our DFT code, 2 runs (175 atoms): 23 to 44 s each on one H100.", "the whole cell's rough r²SCAN force constants, by finite differences, in our DFT code, 5 runs (175 atoms): 227 to 268 s each on one H100.", "single points in r²SCAN, HSE06, DD-PBE0, HISS, with the search for lower states, in our DFT code, 4 runs (175 atoms): 43 to 53 s each on one H100."]}